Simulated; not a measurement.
{"formula": "La10Si3Sb3", "space_group": "P-62m", "property": "plasma frequency and Fermi velocity", "method": {"name": "r²SCAN", "program": "The DFT code and BoltzTraP2 26.3.1", "known_error": "In our tests on 28 metals, its plasma frequencies missed the measured ones by 13% in the median and were mostly too high, most of all in the magnets Fe and FeSn, at 1.7 and 2.6 times the measured."}, "notes": ["BoltzTraP2 interpolated the bands from 112 irreducible k-points. The sums over the Fermi surface are at 300 K, without spin–orbit coupling. The plasma frequency is Drude's, unscreened. All electrons are taken to have one mean free path λ, which isn't calculated. Correlations that make electrons heavier are left out.", "These are the figures of the magnetic order that is given, and can change much with that order.", "The remaining notes are on the crystal's structure and ground state.", "r²SCAN can give a metal moments that are too large, or that the real one lacks, and can choose the wrong order."], "values": {"plasma_frequency_eV": 2.15, "rms_fermi_velocity_1e5_m_per_s": 2.8, "resistivity_times_mean_free_path_1e-16_ohm_m2": 34.9, "lowest_plasma_frequency_eV": 1.92, "highest_plasma_frequency_eV": 2.56, "resistivity_times_mean_free_path_along_best_axis_1e-16_ohm_m2": 27.7, "resistivity_times_mean_free_path_along_worst_axis_1e-16_ohm_m2": 40.1, "spin_polarisation_of_current_percent": 43}, "structure": {"cell": {"a": 9.381, "c": 6.678}, "sites": [["La", "3f", 0.2634, 0, 0], ["La", "3g", 0.7365, 0, 0.5], ["La", "4h", "1/3", "2/3", 0.2388], ["Si", "3f", 0.6222, 0, 0], ["Sb", "3g", 0.3837, 0, 0.5]], "relaxed_in": "r²SCAN", "starting_structure": "a guess, made by putting other elements into another crystal's structure, and relaxing or resizing it with learned potentials"}, "ground_state": {"method": "r²SCAN", "program": "dft", "energy_above_hull_meV_per_atom": 62, "magnetic_order": "ferromagnetic"}, "notes_on_the_results": {"notes": ["The plasma frequency is 1.92 eV in the ab plane and 2.56 along c, with a root mean square of 2.15.", "The resistivity times λ is 40.1 × 10⁻¹⁶ Ω m² in the ab plane and 27.7 along c, with a harmonic mean of 34.9.", "The mean plasma frequency is 1.82 eV for the majority spin and 1.15 eV for the minority spin, which add in squares. In these sums the two spins have 0.25 and 0.47 states per eV and atom, with root-mean-square velocities of 4.01 and 1.85 × 10⁵ m/s. With one relaxation time, the current's spin polarisation is 43%, in favour of the majority spin."]}, "run_times": {"this_property": ["r²SCAN single point with band energies, 5 runs (16 atoms, 216 k-points, spin-polarised): from 58 s (bands at 20 k-points) to 3.7 min (bands at 320 k-points) on 16 vCPUs (AMD EPYC), summing to 11 min.", "BoltzTraP2, band interpolation and Boltzmann transport, 3 runs (16 atoms): from 4 s (18 bands, 20 irreducible k-points) to 4 s (19 bands, 112 irreducible k-points) on 4 vCPUs (Intel Xeon), summing to 12 s.", "Together these used 3.1 vCPU-hours."]}}